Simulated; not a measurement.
{"series": "Adsorption of SiMe3(NMe2) on H-ended Si, beyond DFT", "what_changes": "the face", "about": "These values are gathered from the members' own records, and the series may have further members that aren't given here. A pair of members is compared in the methods that have both. The methods disagree on it if two put it in opposite orders, each by more than any stated margin, and it's otherwise too close to tell if one is within that margin. Signs are counted likewise. A percentage is null where the mean size is within the margin. Agreement between methods doesn't show that they're right.", "quantities": [{"quantity": "adsorption energy, in eV", "methods_and_checks": ["Plane-wave PAW DFT, with one adsorbate in a periodic slab's cell. A learned potential proposed the poses, r²SCAN+rVV10 relaxed the best, and the other functionals took its lowest structure, which they relaxed again on metals and left as it was elsewhere, so another form may be lower in them. Each value is for the lowest structure found in which the adsorbate stays whole, counted from the clean slab and the free adsorbate, and is negative for binding. A member that reacted in every start, or in effect in its lowest structure, is missing. Reactions weren't searched for and no barrier was calculated, so a member with no remark on a lower product may be only metastable too. Members can also differ in their cell, as each one's coverage shows, and unlike surfaces in their slab's thickness and in how fully they're ended. The methods beyond DFT are single points on r²SCAN+rVV10's structures. The RPA takes the whole slab and PBEsol's orbitals, and rSE adds renormalised single excitations. A CCSD(T)-corrected value is RPA+rSE's on the slab, or failing that r²SCAN+rVV10's, plus CCSD(T)'s difference from it on a capped cluster."], "members": [{"member": "Si(100)-(2×1), with one H on each dimer atom", "note": "0.8 per nm²; no bond to the surface; in r²SCAN+rVV10 its class is unchecked against measurements; in CCSD(T) its class is unchecked against measurements", "CCSD(T)-corrected": -0.42, "RPA+rSE": -0.43, "RPA": -0.29, "r²SCAN+rVV10": -0.45, "rev-vdW-DF2": -0.45, "RPBE-D3": -0.41, "HSE06-D3": -0.55, "ωB97M-V": -0.53}, {"member": "Si(111), with one H on each top Si atom", "note": "0.9 per nm²; no bond to the surface; in r²SCAN+rVV10 its class is unchecked against measurements; in CCSD(T) its class is unchecked against measurements", "CCSD(T)-corrected": -0.36, "RPA+rSE": -0.37, "RPA": -0.26, "r²SCAN+rVV10": -0.38, "rev-vdW-DF2": -0.41, "RPBE-D3": -0.4, "HSE06-D3": -0.51, "ωB97M-V": -0.45}], "agreement": {"margin": 0.05, "all methods": {"on_each_member's_sign": {"agree": 2, "disagree": 0}, "on_each_pair's_order": {"agree": 0, "disagree": 0, "too_close_to_tell": 1}}, "RPA+rSE against CCSD(T)-corrected": {"on_each_member's_sign": {"agree": 2, "disagree": 0}, "on_each_pair's_order": {"agree": 1, "disagree": 0}, "mean_difference": -0.01, "mean_absolute_difference_as_percent_of_the_mean_size": 2.6, "mean_absolute_difference_in_changes_between_members_as_percent_of_their_mean_size": 0.0}, "RPA against CCSD(T)-corrected": {"on_each_member's_sign": {"agree": 2, "disagree": 0}, "on_each_pair's_order": {"agree": 0, "disagree": 0, "too_close_to_tell": 1}, "mean_difference": 0.115, "mean_absolute_difference_as_percent_of_the_mean_size": 29.5, "mean_absolute_difference_in_changes_between_members_as_percent_of_their_mean_size": 50.0}, "r²SCAN+rVV10 against CCSD(T)-corrected": {"on_each_member's_sign": {"agree": 2, "disagree": 0}, "on_each_pair's_order": {"agree": 1, "disagree": 0}, "mean_difference": -0.025, "mean_absolute_difference_as_percent_of_the_mean_size": 6.4, "mean_absolute_difference_in_changes_between_members_as_percent_of_their_mean_size": 16.7}, "rev-vdW-DF2 against CCSD(T)-corrected": {"on_each_member's_sign": {"agree": 2, "disagree": 0}, "on_each_pair's_order": {"agree": 0, "disagree": 0, "too_close_to_tell": 1}, "mean_difference": -0.04, "mean_absolute_difference_as_percent_of_the_mean_size": 10.3, "mean_absolute_difference_in_changes_between_members_as_percent_of_their_mean_size": 33.3}, "RPBE-D3 against CCSD(T)-corrected": {"on_each_member's_sign": {"agree": 2, "disagree": 0}, "on_each_pair's_order": {"agree": 0, "disagree": 0, "too_close_to_tell": 1}, "mean_difference": -0.015, "mean_absolute_difference_as_percent_of_the_mean_size": 6.4, "mean_absolute_difference_in_changes_between_members_as_percent_of_their_mean_size": 83.3}, "HSE06-D3 against CCSD(T)-corrected": {"on_each_member's_sign": {"agree": 2, "disagree": 0}, "on_each_pair's_order": {"agree": 0, "disagree": 0, "too_close_to_tell": 1}, "mean_difference": -0.14, "mean_absolute_difference_as_percent_of_the_mean_size": 35.9, "mean_absolute_difference_in_changes_between_members_as_percent_of_their_mean_size": 33.3}, "ωB97M-V against CCSD(T)-corrected": {"on_each_member's_sign": {"agree": 2, "disagree": 0}, "on_each_pair's_order": {"agree": 1, "disagree": 0}, "mean_difference": -0.1, "mean_absolute_difference_as_percent_of_the_mean_size": 25.6, "mean_absolute_difference_in_changes_between_members_as_percent_of_their_mean_size": 33.3}}}]}